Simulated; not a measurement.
{"series": "The slip by 1/3[-1 2 -1 0] on (1 0 -1 0) in wurtzite AlN, by free carriers", "what_changes": "the free carriers", "about": "These values are gathered from the members' own records, and the series may have further members that aren't given here. A pair of members is compared in the methods that have both. The methods disagree on it if two put it in opposite orders, each by more than any stated margin, and it's otherwise too close to tell if one is within that margin. Signs are counted likewise. A percentage is null where the mean size is within the margin. Agreement between methods doesn't show that they're right.", "quantities": [{"quantity": "the highest energy on the straight path, in mJ/m²", "methods_and_checks": [{"for": ["10×10²⁰ free electrons per cm³", "2×10²⁰ free electrons per cm³", "2×10²⁰ free holes per cm³", "10×10²⁰ free holes per cm³"], "about": "r²SCAN relaxed a member in the DFT code, with plane waves and PAW, and any other functional is a single point on that structure, scaled to its own volume but for HSE06 and TASK. The carriers have a uniform background of opposite charge in place of dopants, in the neutral crystal's lattice. The smearing weakens their binding, and a deep level can draw only on the carriers of this short cell. The energy of slip hasn't been checked against measurements. The effect of strain or of carriers hasn't been checked against measurements."}, {"for": ["none"], "about": "r²SCAN relaxed a member in the DFT code, with plane waves and PAW, and any other functional is a single point on that structure, scaled to its own volume but for HSE06 and TASK. The energy of slip hasn't been checked against measurements."}], "members": [{"member": "10×10²⁰ free electrons per cm³", "r2SCAN": 2656.0, "HSE06": 2645.0, "PBEsol": 2373.0, "LDA": 2470.0}, {"member": "2×10²⁰ free electrons per cm³", "r2SCAN": 2738.0, "HSE06": 2729.0, "PBEsol": 2442.0, "LDA": 2542.0}, {"member": "none", "r2SCAN": 2767.0, "HSE06": 2760.0, "PBEsol": 2468.0, "LDA": 2570.0}, {"member": "2×10²⁰ free holes per cm³", "r2SCAN": 2757.0, "HSE06": 2748.0, "PBEsol": 2458.0, "LDA": 2559.0}, {"member": "10×10²⁰ free holes per cm³", "note": "In HSE06 the DFT code warned of excitonic_instability. That is a numerical caution on a cell with little or no gap, and not a finding.", "r2SCAN": 2716.0, "HSE06": 2694.0, "PBEsol": 2417.0, "LDA": 2516.0}], "agreement": {"margin": 5.0, "all methods": {"on_each_member's_sign": {"agree": 5, "disagree": 0}, "on_each_pair's_order": {"agree": 10, "disagree": 0}}, "HSE06 against r2SCAN": {"on_each_member's_sign": {"agree": 5, "disagree": 0}, "on_each_pair's_order": {"agree": 10, "disagree": 0}, "mean_difference": -11.6, "mean_absolute_difference_as_percent_of_the_mean_size": 0.4, "mean_absolute_difference_in_changes_between_members_as_percent_of_their_mean_size": 12.2}, "PBEsol against r2SCAN": {"on_each_member's_sign": {"agree": 5, "disagree": 0}, "on_each_pair's_order": {"agree": 10, "disagree": 0}, "mean_difference": -295.0, "mean_absolute_difference_as_percent_of_the_mean_size": 10.8, "mean_absolute_difference_in_changes_between_members_as_percent_of_their_mean_size": 13.3}, "LDA against r2SCAN": {"on_each_member's_sign": {"agree": 5, "disagree": 0}, "on_each_pair's_order": {"agree": 10, "disagree": 0}, "mean_difference": -195.0, "mean_absolute_difference_as_percent_of_the_mean_size": 7.2, "mean_absolute_difference_in_changes_between_members_as_percent_of_their_mean_size": 11.4}}}]}